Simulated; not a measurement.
{"formula": "ScNb3Se6", "space_group": "P6_3/mcm", "property": "effective masses", "method": {"name": "r²SCAN without spin–orbit coupling or phonons, as the bare bands' conductivity masses, averaged over each edge's carriers at 300 K", "program": "The DFT code and BoltzTraP2 26.3.1"}, "notes": ["A carrier's mass is the harmonic mean over directions.", "The distance to the next band is the least at one k-point, among the states within 0.1 eV of the edge."], "caution": "Some of these results are doubtful; see the notes after them.", "structure": {"cell": {"a": 6.058, "c": 13.513}, "sites": [["Sc", "2b", 0, 0, 0], ["Nb", "2a", 0, 0, 0.25], ["Nb", "4c", "1/3", "2/3", 0.25], ["Se", "12k", 0.338, 0, 0.1267]], "relaxed_in": "r²SCAN", "starting_structure": "a guess, made by putting other elements into another crystal's structure, and relaxing or resizing it with learned potentials"}, "values": {"electron_mass_mₑ": 0.54, "electron_masses_by_direction_mₑ": {"in the ab plane": 0.65, "along c": 0.41}, "electron_density_of_states_mass_mₑ": 1.1, "effective_density_of_conduction_states_at_300_K_per_cm3": 2.9e+19, "conduction_bottom_at": "M", "distance_to_the_next_conduction_band_eV": 0.38, "hole_mass_mₑ": 0.4, "hole_masses_by_direction_mₑ": {"in the ab plane": 0.4, "along c": 0.42}, "hole_density_of_states_mass_mₑ": 0.38, "effective_density_of_valence_states_at_300_K_per_cm3": 5.9e+18, "valence_top_at": "Γ", "distance_to_the_next_valence_band_eV": 0.22}, "ground_state": {"method": "r²SCAN", "program": "dft", "energy_above_hull_meV_per_atom": 0, "magnetic_order": "none"}, "notes_on_the_results": {"notes": ["The gap of these bands, 0.16 eV, is well under HSE06's with spin–orbit coupling, 0.44, so their edges may be other states than the real ones, or have other shapes.", "The remaining notes are on the crystal's structure and ground state.", "In r²SCAN, a gap as narrow as this crystal's is often half the real one, or less."], "on_the_method": {"known_error": "These bands' gap is far from HSE06's, which our tests don't cover, and a light band's mass can then be off by a factor of two or more."}}, "run_times": {"this_property": ["r²SCAN single point with band energies, 2 runs (20 atoms, 75 k-points): 29 s (bands at 8 k-points) and 35 s (bands at 16 k-points) on 4 vCPUs (Intel Xeon).", "r²SCAN single point with band energies, 4 runs (20 atoms, 75 k-points): from 24 s (bands at 116 k-points) to 62 s (bands at 320 k-points) on 16 vCPUs, summing to 2.6 min.", "BoltzTraP2, band interpolation and Boltzmann transport (20 atoms, 9 bands, 271 irreducible k-points): 10 s on 4 vCPUs (AMD EPYC).", "Together these used 47 vCPU-minutes."]}}